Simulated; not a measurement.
{"material": "Pca2₁ HfO₂(100) on P2/c InNbO₄(010)", "family": "junctions of semiconductors and insulators", "design": {"substrate": "InNbO4", "film": "HfO2 Pca2_1", "fit": 1}, "method": "One abrupt interface between two stoichiometric slabs in vacuum, at 0 K, with the film strained to the substrate. Indices are on the axes of each space group's standard setting. Each crystal was relaxed beforehand in r²SCAN+rVV10 in VASP. The learned potential PET-MAD ranked its faces and endings, and with D3 chose the arrangement, and but for magnetic metals and some other magnets set the film's thinning and inner displacements and each slab's far face, which DFT holds as they are. r²SCAN+rVV10 in our DFT code (PAW, 480 eV, dipole correction) relaxed up to 6 Å on each side of the interface, and the same atoms of each slab alone, for up to three pairs of endings. The values are those of the pair with the highest work of separation less the cost of its two cuts, which is the potential's less what the bare slabs gain in DFT. Band edges are those of the unstrained bulk crystals in HSE06, plus any spin–orbit shift from r²SCAN in VASP, lined up by the atoms' potentials in each slab's middle, and followed to the interface along any field there.", "check_against_measurements": {"summary": "The valence offsets were compared with published measurements on 103 pairs, whatever face was measured, and the conduction offsets on 40, many of them derived from measured gaps. They were 0.91 and 0.93 eV off (root mean square). Half of the valence offsets were within 0.38 eV, but 19 missed by over 1 eV, and the worst by 3.9 eV. Sorted afterwards, those with a face that is said to be made neutral by a partly filled plane, or with a warning of a field, did no better than predicting no change, and those with a gap of over 6 eV were about 1.2 eV off. The work and the dipole are unchecked. About a fifth of the library was added after this comparison: most of its magnets, ordered alloys and semimetals, every crystal of over 24 atoms, and those with Pr, Nd or a noble gas.", "properties": {"valence offset": {"bar": "missed, with a mean error in a change of 0.92 eV, against a bar of 0.35 and 1.76 for predicting no change", "least_change_taken_as_resolved": "0.95 eV"}, "conduction offset": {"bar": "missed, with a mean error in a change of 0.70 eV, against a bar of 0.35 and 1.42 for predicting no change", "least_change_taken_as_resolved": "0.95 eV"}}}, "warnings": ["Nothing tests how far the two crystals would react in time, or whether this interface could be grown. Other faces, endings or oxygen contents can give very different values."], "caution": "Some of these results are doubtful; see the notes after them.", "substrate": {"formula": "InNbO4", "space_group": "P2/c", "lattice_lengths_A": [4.849, 5.783, 5.146], "face": "(010)", "cells_in_the_ending": 1, "outer_planes_before_relaxing": "O₂, In at 0.4 Å, Nb at 1.2 Å, O₂ at 1.6 Å", "on_the_relaxed_bare_face": "each element's outermost atom lies at a depth of 0.0 Å for O, 0.6 Å for In and 1.1 Å for Nb", "hse06_gap_eV": 4.87, "r2scan_rvv10_gap_without_spin_orbit_coupling_eV": 3.82, "spin_orbit_coupling_included": true, "bare_ionisation_energy_eV": 8.0, "bare_electron_affinity_eV": 3.13}, "film": {"formula": "HfO2", "space_group": "Pca2_1", "lattice_lengths_A": [5.223, 5.015, 5.037], "face": "(100)", "cells_in_the_ending": 1, "outer_planes_before_relaxing": "O, O at 0.5 Å, Hf at 1.1 Å, Hf at 1.4 Å (the cut goes through a plane of O₂, and leaves it partly filled, with O)", "on_the_relaxed_bare_face": "each element's outermost atom lies at a depth of 0.0 Å for O and 0.9 Å for Hf", "note": "The lattice lengths are the unstrained crystal's, and the bare levels the strained film's.", "hse06_gap_eV": 6.04, "r2scan_rvv10_gap_without_spin_orbit_coupling_eV": 4.95, "spin_orbit_coupling_included": true, "bare_ionisation_energy_eV": 8.86, "bare_electron_affinity_eV": 2.82}, "fit": "1 cell of HfO₂(100) on 1 of InNbO₄(010), with [010] along [100], in 25.0 Å² and 90 atoms; the film is strained by +2.3% and −3.4% in the plane and +1.0% along its normal", "values": {"valence_offset_eV": 0.05, "conduction_offset_eV": 1.22, "work_of_separation_J_per_m2": 2.51, "shortest_distance_across_A": 2.14, "interface_dipole_eV": 0.91, "alignment": "between types I and II, as the two valence edges are nearly level"}, "standard_errors": {}, "definitions": {"valence_offset_eV": "The film's valence edge less the substrate's.", "conduction_offset_eV": "The film's conduction edge less the substrate's.", "work_of_separation_J_per_m2": "The energy to part the interface into two relaxed slabs, with the film still strained.", "shortest_distance_across_A": "The shortest distance between an atom of the substrate and one of the film.", "interface_dipole_eV": "How far joining raises the film's levels against the substrate's, from where a common vacuum level puts them."}, "search": ["the learned potential PET-MAD, with D3's dispersion, relaxed 32 placings, and has a work of separation of 2.42 J/m² for this one", "InNbO₄ ends, before relaxing and in one cell of its face, in O₂, In at 0.4 Å, Nb at 1.2 Å, O₂ at 1.6 Å", "HfO₂ ends, before relaxing and in one cell of its face, in O, O at 0.5 Å, Hf at 1.1 Å, Hf at 1.4 Å (the cut goes through a plane of O₂, and leaves it partly filled, with O)"], "other_endings": [], "bonding": "shortest distance across 2.14 Å (O–In, the film's atom first); contacts within 1.17 times their covalent radii and 0.7 Å of both atoms' shortest: O–In 8.0 per nm² at 2.14–2.20 Å, Hf–O 8.0 per nm² at 2.24–2.30 Å", "structure": {"cell_A": [[4.849, 0.0, 0.0], [0.092, 5.145, 0.0], [0.0, 0.0, 56.0]], "symbols": "O O In Nb O O O O Nb In O O O O In Nb O O O O Nb In O O O O In Nb O O O O Nb In O O O O In Nb O O O O Nb In O O O O Hf Hf O O O O Hf Hf O O O O Hf Hf O O O O Hf Hf O O O O Hf Hf O O O O Hf Hf O O O O Hf Hf O O", "substrate_atoms": 48, "positions_from_the_learned_potential_A": [[1.3, 2.28, 7.57], [3.59, 0.3, 7.57], [4.91, 3.87, 8.16], [2.44, 1.29, 8.66], [1.45, 4.9, 9.23], [3.53, 2.83, 9.23], [3.49, 0.29, 10.37], [1.41, 2.29, 10.37], [2.49, 3.86, 10.86], [0.02, 1.29, 11.61], [3.74, 3.07, 12.01], [1.25, 4.65, 12.01], [1.2, 2.07, 13.35], [3.69, 0.51, 13.35], [4.92, 3.86, 13.72], [2.45, 1.29, 14.53], [1.47, 4.83, 14.97], [3.52, 2.89, 14.97], [3.48, 0.31, 16.15], [1.42, 2.26, 16.15], [2.49, 3.86, 16.59], [4.87, 1.29, 17.4], [3.74, 3.08, 17.77], [1.25, 4.64, 17.77], [1.2, 2.07, 19.13], [3.69, 0.51, 19.13], [4.92, 3.86, 19.51], [2.45, 1.29, 20.31], [1.47, 4.83, 20.76], [3.52, 2.89, 20.76], [3.48, 0.31, 21.93], [1.42, 2.26, 21.93], [2.49, 3.86, 22.38], [4.87, 1.29, 23.18], [3.74, 3.08, 23.56], [1.25, 4.64, 23.56], [1.2, 2.07, 24.89], [3.69, 0.5, 24.9], [0.08, 3.86, 25.29], [2.45, 1.29, 26.07], [1.45, 4.86, 26.55], [3.53, 2.88, 26.53], [3.47, 0.3, 27.67], [1.42, 2.3, 27.65], [2.49, 3.85, 28.18], [4.87, 1.27, 28.87], [3.76, 3.1, 29.33], [1.31, 4.68, 29.41], [1.3, 5.09, 48.43], [3.65, 2.72, 48.26], [2.39, 1.29, 47.56], [0.09, 3.92, 47.29], [3.82, 0.38, 46.62], [1.32, 2.5, 46.39], [1.37, 5.08, 45.81], [3.9, 3.03, 45.49], [0.07, 1.31, 44.9], [2.41, 3.92, 44.51], [3.32, 0.54, 43.98], [1.06, 2.58, 43.56], [1.01, 0.02, 43.22], [3.34, 3.17, 42.74], [2.34, 1.31, 42.23], [0.15, 3.89, 41.86], [3.99, 0.6, 41.34], [1.46, 2.58, 40.81], [1.42, 0.01, 40.64], [4.03, 3.17, 40.11], [0.11, 1.32, 39.59], [2.39, 3.89, 39.22], [3.29, 0.59, 38.71], [1.04, 2.59, 38.18], [1.0, 0.02, 37.99], [3.34, 3.17, 37.46], [2.34, 1.31, 36.96], [0.15, 3.89, 36.58], [3.99, 0.6, 36.06], [1.45, 2.59, 35.58], [1.4, 0.0, 35.28], [4.01, 3.14, 34.84], [0.11, 1.35, 34.31], [2.4, 3.88, 33.89], [3.39, 0.5, 33.39], [1.15, 2.52, 32.99], [1.2, 5.05, 32.44], [3.45, 3.07, 32.14], [2.45, 1.33, 31.67], [0.15, 3.84, 31.11], [3.81, 0.38, 30.58], [1.16, 2.22, 30.42]], "relaxed_positions_A": [[1.3, 2.28, 7.57], [3.59, 0.3, 7.57], [4.91, 3.87, 8.16], [2.44, 1.29, 8.66], [1.45, 4.9, 9.23], [3.53, 2.83, 9.23], [3.49, 0.29, 10.37], [1.41, 2.29, 10.37], [2.49, 3.86, 10.86], [0.02, 1.29, 11.61], [3.74, 3.07, 12.01], [1.25, 4.65, 12.01], [1.2, 2.07, 13.35], [3.69, 0.51, 13.35], [4.92, 3.86, 13.72], [2.45, 1.29, 14.53], [1.47, 4.83, 14.97], [3.52, 2.89, 14.97], [3.48, 0.31, 16.15], [1.42, 2.26, 16.15], [2.49, 3.86, 16.59], [4.87, 1.29, 17.4], [3.74, 3.08, 17.77], [1.25, 4.64, 17.77], [1.2, 2.07, 19.13], [3.69, 0.51, 19.13], [4.92, 3.86, 19.51], [2.45, 1.29, 20.31], [1.47, 4.83, 20.76], [3.52, 2.89, 20.76], [3.48, 0.31, 21.93], [1.42, 2.26, 21.93], [2.49, 3.86, 22.38], [4.87, 1.29, 23.18], [3.74, 3.08, 23.56], [1.25, 4.64, 23.56], [1.2, 2.07, 24.89], [3.69, 0.5, 24.9], [0.07, 3.86, 25.29], [2.45, 1.29, 26.07], [1.44, 4.86, 26.57], [3.53, 2.88, 26.54], [3.46, 0.29, 27.68], [1.41, 2.3, 27.65], [2.49, 3.85, 28.18], [4.86, 1.27, 28.88], [3.75, 3.1, 29.34], [1.32, 4.69, 29.43], [1.31, 5.09, 48.42], [3.66, 2.71, 48.25], [2.4, 1.29, 47.56], [0.1, 3.92, 47.28], [3.83, 0.38, 46.61], [1.33, 2.5, 46.38], [1.37, 5.08, 45.81], [3.91, 3.02, 45.48], [0.08, 1.31, 44.89], [2.42, 3.92, 44.5], [3.32, 0.54, 43.97], [1.07, 2.58, 43.55], [1.02, 0.02, 43.21], [3.35, 3.16, 42.73], [2.35, 1.31, 42.23], [0.16, 3.89, 41.86], [3.99, 0.6, 41.33], [1.47, 2.58, 40.8], [1.42, 0.0, 40.63], [4.04, 3.17, 40.1], [0.12, 1.32, 39.58], [2.39, 3.88, 39.21], [3.3, 0.59, 38.71], [1.05, 2.59, 38.17], [1.0, 0.01, 37.99], [3.35, 3.16, 37.46], [2.35, 1.31, 36.95], [0.16, 3.89, 36.58], [3.99, 0.6, 36.06], [1.46, 2.59, 35.57], [1.41, 0.0, 35.28], [4.02, 3.14, 34.83], [0.12, 1.34, 34.3], [2.41, 3.88, 33.9], [3.38, 0.51, 33.4], [1.14, 2.54, 32.99], [1.19, 5.06, 32.45], [3.44, 3.07, 32.14], [2.44, 1.33, 31.67], [0.15, 3.84, 31.13], [3.81, 0.38, 30.59], [1.16, 2.23, 30.42]], "largest_force_eV_per_A": 0.023}, "notes_on_the_results": {"warnings": ["HfO₂'s bare levels, and so the dipole, are those of its partly filled plane, and may be far from a real surface's. So may the line-up, where the crystals hardly bond."]}, "run_times": ["structure search with the learned potential PET-MAD and D3 (90 atoms): 226 s on 16 vCPUs (AMD EPYC).", "r²SCAN+rVV10 potentials and edges of a bulk crystal in our DFT code, 2 runs (12 atoms): 7 to 10 s each on 16 vCPUs (AMD EPYC, Intel Xeon).", "HSE06 band edges of a bulk crystal in our DFT code, 2 runs (12 atoms): 10 to 11 s each on 16 vCPUs (AMD EPYC).", "r²SCAN+rVV10 relaxation of a slab in our DFT code, 3 runs (42 to 90 atoms): 33 to 169 s each on 16 vCPUs (AMD EPYC, Intel Xeon).", "r²SCAN+rVV10 single point of a slab in our DFT code, 3 runs (42 to 90 atoms): 30 to 124 s each on 16 vCPUs (Intel Xeon)."]}